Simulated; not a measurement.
{"property": "ideal tensile strength", "host": "Co", "host_structure": "hcp", "load": "tension along [1 0 -1 0]", "series": ["Ideal strengths of hcp Co", "The ideal strength of hcp crystals in tension along [1 0 -1 0]"], "definition": "The crystal is stretched along [1 0 -1 0], which is z, with its atoms and the other five stresses relaxed. The x axis is along [-1 2 -1 0]. The ideal strength is the first peak of the true stress against the engineering strain, along a path that keeps the cell's periodicity and the symmetry that the load leaves. It is an upper bound for a crystal with no defects, and real ones usually fail far below it.", "method": "PBEsol, r²SCAN and RPBE each relaxed the crystal and followed its own path, in VASP 6.6.1 (a patched build), in a cell of 2 atoms with 17,496 k-points and Methfessel–Paxton smearing of 0.16 eV. All values are from plane waves to 600 eV and the PAW dataset Co_sv_GW. Stresses were corrected for the basis's Pulay stress. An optimiser of ours relaxed whatever the load's symmetry leaves free, until what was left should change the stress by about 1% or 0.02 GPa, though a point, even the peak, can be some 6% high where the crystal is about to give way. The highest point was then nudged, within that symmetry, and relaxed again more tightly. A fall of under 2% or 0.12 GPa isn't counted as a peak. The peak is the highest calculated point, so its strain can be off by half a step, and its stress can be about 2% low. The runs had collinear spin, from a ferromagnetic start. PBEsol's path was tested near its highest stress, and further back if it was unstable there. The test took the phonons by finite displacements (Phonopy), at the 16 wavevectors of a supercell of 32 atoms with 216 k-points, and long waves in every direction from the elastic constants under that stress. It misses instabilities at other wavevectors, and any that has healed by that strain. Wavevectors are in the conventional cell's reciprocal vectors. There is no spin–orbit coupling, zero-point motion or temperature.", "known_errors": "On the cases calculated so far, the main method missed its check against published measurements, most of them taken from abstracts or at second hand: the limit in tension should be at least the strength of the best whiskers, nanowires and sheets, and was 2.4 times that at the median of 31 axes. But it was over 10% below in 5, mostly fcc metals along [1 1 0], whose measurements are themselves doubtful. Over all, the order was right in 84% of the pairs whose measurements differ by over 30%. In a sample of cases, a finer k-mesh with less smearing moved most peaks by under 1%, but several metals' by up to 7%. Where a curve pauses, the mesh can also decide whether that pause counts as the first peak, and so change the value severalfold. Single points in a second code, our DFT code, on the same structures gave most peak stresses within 2%, and all over 1 GPa within 6%. A metal's first slope is less certain than its peak. r²SCAN overstates ferromagnetic metals' moments, so PBEsol is the main method here.", "doubts": ["r²SCAN wrongly puts hcp Co 33 meV an atom above fcc, and in it the basal planes gain about 4 meV an atom by pairing up, even with no load. Where the load's symmetry allows, its path falls into that form, so an early peak of its own is probably the functional's fault."], "peak_stress_GPa": {"PBEsol": 31.5, "r2SCAN": 23.8, "RPBE": 24.7}, "agreement": "The methods span 7.7 GPa, or 29% of their mean size.", "strain_at_the_peak_percent": {"PBEsol": 22.5, "r2SCAN": 22.5, "RPBE": 25.0}, "how_the_path_ends": {"PBEsol, r2SCAN and RPBE": "The stress passes through a smooth peak."}, "earlier_instability": "In PBEsol the path becomes unstable at about 10.4% strain and 24.1 GPa, which is 77% of its highest stress, by a long elastic wave that runs along about (1, 0, 0) in x, y and z and moves the atoms along (0, 0, 1). Beyond that the crystal would leave this path. It may fail there, or turn into a less symmetric form that carries more, which wasn't followed.", "peak_stress_over_modulus_under_this_load_PBEsol": 0.099, "unstrained_crystal": {"space_group": "P6_3/mmc (194)", "conventional_cell_to_which_the_indices_refer": {"PBEsol": {"a_ang": 2.457, "c_ang": 3.969, "gamma": 120.0}, "r2SCAN": {"a_ang": 2.469, "c_ang": 4.014, "gamma": 120.0}, "RPBE": {"a_ang": 2.516, "c_ang": 4.071, "gamma": 120.0}}, "modulus_under_this_load_from_the_elastic_constants_PBEsol_GPa": 318, "the_same_from_a_parabola_through_the_path's_first_three_points_PBEsol_GPa": 322, "structure_PBEsol": {"cell_ang": [[-1.229, 0.0, 2.128], [2.458, 0.0, 0.0], [0.0, 3.969, 0.0]], "atoms_ang": ["Co 1.229 0.992 0.709", "Co 0.000 2.977 1.419"]}}, "path_PBEsol": {"columns": ["strain_percent", "stress_GPa", "energy_meV_per_atom", "volume_change_percent", "strain_along_x_percent", "strain_along_y_percent", "the_Co–Co_bond_that_stretches_most_ang", "moment_muB_per_cell"], "rows": ["0.0 | -0.05 | 0.0 | 0.0 | 0.0 | 0.0 | 2.457 | 3.14", "1.0 | 3.08 | 1.0 | 0.4 | -0.4 | -0.2 | 2.473 | 3.15", "2.5 | 7.4 | 6.2 | 1.1 | -0.9 | -0.4 | 2.498 | 3.16", "5.0 | 13.9 | 23.3 | 2.3 | -1.6 | -0.9 | 2.541 | 3.18", "7.5 | 19.3 | 49.6 | 3.6 | -2.2 | -1.5 | 2.584 | 3.2", "10.0 | 23.7 | 83.1 | 4.9 | -2.5 | -2.2 | 2.629 | 3.22", "12.5 | 26.8 | 122.1 | 6.1 | -3.0 | -2.8 | 2.675 | 3.26", "15.0 | 29.0 | 164.7 | 7.4 | -3.2 | -3.6 | 2.721 | 3.29", "17.5 | 30.2 | 209.5 | 8.5 | -3.3 | -4.5 | 2.769 | 3.33", "20.0 | 31.0 | 255.4 | 9.8 | -3.3 | -5.4 | 2.817 | 3.36", "22.5 | 31.5 | 301.6 | 10.9 | -3.4 | -6.4 | 2.865 | 3.38", "25.0 | 31.4 | 347.6 | 11.9 | -3.4 | -7.4 | 2.913 | 3.4", "27.5 | 31.0 | 392.7 | 12.9 | -3.4 | -8.4 | 2.962 | 3.42", "30.0 | 29.7 | 435.8 | 13.7 | -3.2 | -9.6 | 3.011 | 3.43"]}, "tests_of_stability_PBEsol": {"columns": ["strain_percent", "lowest_phonon", "stiffness_of_the_softest_long_wave_GPa"], "rows": ["10.0 | 3.06 THz at q = (0.5, 0, 0) | 4.8", "12.5 | 2.63 THz at q = (0.5, 0, 0) | -29.0", "15.0 | 2.18 THz at q = (0.5, 0, 0) | -54.5", "17.5 | 1.69 THz at q = (0.5, 0, 0) | -65.4"]}, "path_r2SCAN_strain_percent_and_stress_GPa": "0.0 0.01; 1.0 2.04; 2.5 5.63; 5.0 11.1; 7.5 15.1; 10.0 18.0; 12.5 19.6; 13.1 19.8; 13.8 20.1; 14.4 20.4; 15.0 20.8; 15.6 21.1; 16.2 21.5; 16.9 21.8; 17.5 22.2; 20.0 23.4; 22.5 23.8; 25.0 23.5; 27.5 22.5", "path_RPBE_strain_percent_and_stress_GPa": "0.0 0.01; 1.0 2.4; 2.5 5.79; 5.0 11.0; 7.5 15.3; 10.0 18.5; 12.5 20.9; 15.0 22.4; 17.5 23.4; 20.0 24.2; 22.5 24.6; 25.0 24.7; 27.5 24.1", "at_the_highest_stress_PBEsol": {"space_group": "Cmcm (63)", "stresses_xx_yy_zz_yz_xz_xy_GPa_tension_positive": [0.03, 0.01, 31.5, 0.0, 0.0, 0.0], "bonds_in_the_cell_with_their_lengths_unstrained_and_here_ang": ["4 Co–Co: 2.46 to 2.86", "2 Co–Co: 2.44 to 2.45", "4 Co–Co: 2.44 to 2.43", "2 Co–Co: 2.46 to 2.38"], "structure": {"cell_ang": [[-1.188, 0.0, 2.607], [2.375, 0.0, 0.0], [0.0, 3.717, 0.0]], "atoms_ang": ["Co 1.188 0.929 0.799", "Co 0.000 2.788 1.808"]}}, "run_times": ["PBEsol relaxation of the crystal, in VASP (2 atoms): 621 s on 16 vCPUs (AMD EPYC).", "PBEsol relaxations along the path, in VASP, 5 runs (2 atoms): 1,254 to 2,257 s each on 16 vCPUs (AMD EPYC, Intel Xeon).", "PBEsol phonons and stiffness of the unstrained crystal, in VASP (36 atoms): 15,939 s on 32 vCPUs (Intel Xeon).", "PBEsol phonons and stiffness of the strained crystal, in VASP, 4 runs (32 atoms): 16,541 to 23,382 s each on 32 vCPUs (AMD EPYC).", "r²SCAN relaxation of the crystal, in VASP (2 atoms): 538 s on 16 vCPUs (AMD EPYC).", "r²SCAN relaxations along the path, in VASP, 16 runs (2 atoms): 1,321 to 3,719 s each on 16 vCPUs (AMD EPYC, Intel Xeon).", "RPBE relaxation of the crystal, in VASP (2 atoms): 219 s on 16 vCPUs (AMD EPYC).", "RPBE relaxations along the path, in VASP, 4 runs (2 atoms): 1,220 to 1,695 s each on 16 vCPUs (AMD EPYC, Intel Xeon)."]}